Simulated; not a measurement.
{"formula": "RaYAgS3", "space_group": "C2/m", "property": "band gap", "method": {"name": "HSE06, without phonons or spin–orbit coupling, but for the values that name the coupling", "program": "dft", "known_error": "In our tests on 80 compounds of Cu or Ag, HSE06 missed the measured gap by 0.35 eV on average, and was usually too narrow."}, "notes": ["The change that spin–orbit coupling makes to the gap is from HSE06 made self-consistent with it.", "Coordinates of k are in the reciprocal axes of the conventional cell.", "The remaining notes are on the crystal's structure and ground state.", "Nearly all the compounds of Ra from which the hull is built are copies of like elements' compounds, so a missing competing phase is likelier than usual."], "values": {"band_gap_eV": 1.99, "gap_type": "indirect", "valence_top_at": "Γ", "conduction_bottom_at": "zone-boundary point k = (1, 0, 0)", "least_direct_gap_eV": 2.03, "least_direct_gap_at": "zone-boundary point k = (1, 0, 0)", "band_gap_with_spin_orbit_eV": 1.98, "least_direct_gap_with_spin_orbit_eV": 2.02}, "structure": {"cell": {"a": 17.609, "b": 4.085, "c": 8.647, "beta": 102.6}, "sites": [["Ag", "4i", 0.0176, 0, 0.7091], ["Ra", "4i", 0.3632, 0, 0.9299], ["Y", "4i", 0.3372, 0, 0.4219], ["S", "2a", 0, 0, 0], ["S", "2d", 0, 0.5, 0.5], ["S", "4i", 0.1739, 0, 0.795], ["S", "4i", 0.175, 0, 0.3716]], "relaxed_in": "r²SCAN+rVV10", "starting_structure": "a guess, made by putting other elements into another crystal's structure, with its cell estimated from like compounds, by learned potentials and a fit to DFT's volumes"}, "ground_state": {"method": "r²SCAN+rVV10", "program": "dft", "energy_above_hull_meV_per_atom": 19, "band_gap_eV": 1.35, "band_gap_with_spin_orbit_eV": 1.35, "magnetic_order": "none"}, "run_times": {"this_property": ["HSE06 single point with band energies (12 atoms, 64 k-points, bands at 3 k-points): 29 s on 32 vCPUs (Intel Xeon).", "HSE06 single point with band energies (12 atoms, 15 k-points, bands at 1 k-point): 15 s on 16 vCPUs (Intel Xeon).", "HSE06+SOC single point with band energies (12 atoms, 15 k-points, bands at 1 k-point): 5.1 min on 32 vCPUs (Intel Xeon).", "Together these used 3.0 vCPU-hours."]}}